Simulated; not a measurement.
{"formula": "GdBiO4", "space_group": "C2/c", "property": "magnetic ground state among collinear orders", "method": {"name": "r²SCAN", "program": "dft", "known_error": "On compounds whose moments are Gd's in our tests, it told rightly whether a magnet has a net moment or is an antiferromagnet in 74 of 88, and gave a net moment to 14 of the 68 antiferromagnets."}, "notes": ["The moments are spins alone, and a site's is that within a sphere whose radius is about 0.4 of its atom's shortest bond.", "The values with spin–orbit coupling rest on a further run, with no atom moved and the spins started along c. All the others leave it out.", "The gap in r²SCAN is typically 20 to 30% too narrow, by our tests."], "caution": "Some of these results are doubtful; see the notes after them.", "structure": {"cell": {"a": 7.266, "b": 11.215, "c": 5.268, "beta": 130.62}, "sites": [["Gd", "4e", 0, 0.1359, 0.25], ["Bi", "4e", 0, 0.6015, 0.25], ["O", "8f", 0.1711, 0.2831, 0.6673], ["O", "8f", 0.2429, 0.4719, 0.2311]], "relaxed_in": "r²SCAN", "starting_structure": "a guess, made by putting other elements into another crystal's structure, and relaxing or resizing it with learned potentials"}, "values": {"magnetic_order": "antiferromagnetic", "kind_of_order_is_decided_in_this_method": true, "net_moment_μB_per_formula_unit": 0.0, "site_moments_μB": {"Gd": [6.87, -6.87]}, "with_spin_orbit": {"sizes_of_spin_moments_μB": {"Gd": 6.83}}, "without_it_on_the_same_k_points": {"sizes_of_spin_moments_μB": {"Gd": 6.87}}, "list_of_orders": [{"order": "the ground state's order (spins opposed in all of the Gd–Gd pairs at 3.77 Å, all at 4.03 Å, all at 6.64 Å and 1/3 at 6.69 Å)", "energy_meV_per_magnetic_atom": -1.0}, {"order": "spins opposed in all of the Gd–Gd pairs at 3.77 Å, half at 4.03 Å, half at 6.64 Å and 1/3 at 6.69 Å", "energy_meV_per_magnetic_atom": -0.9}, {"order": "spins opposed in all of the Gd–Gd pairs at 3.77 Å, none at 4.03 Å, none at 6.64 Å and all at 6.69 Å", "energy_meV_per_magnetic_atom": -0.8}, {"order": "spins opposed in half of the Gd–Gd pairs at 3.77 Å, half at 4.03 Å, half at 6.64 Å and 1/6 at 6.69 Å", "energy_meV_per_magnetic_atom": -0.7}, {"order": "parallel spins", "energy_meV_per_magnetic_atom": 0}]}, "ground_state": {"method": "r²SCAN", "program": "dft", "energy_above_hull_meV_per_atom": 6}, "notes_on_the_results": {"notes": ["By their coarse meshes of k-points, the list's energies can be several meV off.", "The crystal lies 6 meV per atom above another structure of this formula, one built by analogy with a form of PrBiO₄, in space group P2_1/c.", "Spins are opposed in all of the Gd–Gd pairs at 3.77 Å and in all at 4.03 Å. The spins form alternating (010) layers, 2.6 to 3.0 Å apart.", "This is the lowest state found from ten collinear starts. The list's distances and energies, per Gd, are from rougher runs with fewer k-points, on the structure relaxed from parallel spins. With the full k-points, and relaxed only where that promised a gain, this state lies 0.9 meV per Gd below parallel spins. The list leaves out further states, from −0.7 up."]}}